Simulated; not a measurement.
{"formula": "Ba2SbAt", "space_group": "R-3m", "property": "Bader charges", "method": {"name": "r²SCAN+rVV10, with Bader's analysis of the density", "program": "our DFT code", "known_error": "In our tests on over 100 crystals, our DFT code's and VASP's mean charges of an element differed by 0.01 e in the median, and by about 0.3 e at most, in perchlorates, where our DFT code's match a calculation with all the electrons."}, "notes": ["A Bader charge is not an oxidation state: in a salt it's usually smaller, and in an alloy it also counts how the atoms share the space.", "Our own script averages the atoms' charges, and gives any maximum of the density on a bond between two like atoms of a non-metal or metalloid to those atoms.", "The values leave out spin–orbit coupling.", "The remaining notes are on the crystal's structure and ground state.", "Nearly all the compounds of At from which the hull is built are copies of like elements' compounds, so a missing competing phase is likelier than usual.", "Spin–orbit coupling, left out unless a result names it, is strong in At. In our r²SCAN tests it raised four astatides' formation energies by 0.2 eV per At atom, lowered KAtF₄'s by as much, and narrowed the astatides' gaps by up to 0.9 eV.", "The gap in r²SCAN+rVV10 is typically 20 to 30% too narrow, by our tests.", "With spin–orbit coupling a gap in r²SCAN+rVV10 is usually too narrow, so it needn't be nearer the real one than the gap without."], "values": {"mean_charges_e": {"Ba": 1.34, "Sb": -1.86, "At": -0.82}, "mean_basin_volumes_Å3": {"Ba": 31.7, "Sb": 60.3, "At": 62.6}}, "structure": {"cell": {"a": 5.073, "c": 25.072}, "sites": [["Ba", "6c", 0, 0, 0.2623], ["Sb", "3a", 0, 0, 0], ["At", "3b", 0, 0, 0.5]], "relaxed_in": "r²SCAN+rVV10", "starting_structure": "a guess, made by putting other elements into another crystal's structure, with its cell estimated from like compounds, by learned potentials and a fit to DFT's volumes"}, "ground_state": {"method": "r²SCAN+rVV10", "program": "our DFT code", "energy_above_hull_meV_per_atom": 0, "magnetic_order": "none"}, "run_times": {"this_property": ["Our DFT code, r²SCAN+rVV10 single point with Bader charges (4 atoms, 242 k-points): 31 s on 4 vCPUs (Intel Xeon)."]}}